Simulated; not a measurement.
{"formula": "Na3Zn2AuO6", "space_group": "C2/m", "property": "Bader charges", "method": {"name": "r²SCAN, with Bader's analysis of the density", "program": "our DFT code", "known_error": "In our tests on over 100 crystals, our DFT code's and VASP's mean charges of an element differed by 0.01 e in the median, and by about 0.3 e at most, in perchlorates, where our DFT code's match a calculation with all the electrons."}, "notes": ["A Bader charge is not an oxidation state: in a salt it's usually smaller, and in an alloy it also counts how the atoms share the space.", "Our own script averages the atoms' charges, and gives any maximum of the density on a bond between two like atoms of a non-metal or metalloid to those atoms.", "The values leave out spin–orbit coupling.", "The remaining notes are on the crystal's structure and ground state.", "The gap of an oxide of Zn, Cd, In or tetravalent Sn in r²SCAN is often half the real one."], "values": {"mean_charges_e": {"Na": 0.87, "Zn": 1.32, "Au": 1.62, "O": -1.14}, "mean_basin_volumes_Å3": {"Na": 7.7, "Zn": 9.1, "Au": 12.2, "O": 13.1}}, "structure": {"cell": {"a": 5.385, "b": 9.296, "c": 5.58, "beta": 108.96}, "sites": [["Na", "2a", 0, 0, 0], ["Na", "4g", 0, 0.3301, 0], ["Zn", "4h", 0, 0.1662, 0.5], ["Au", "2d", 0, 0.5, 0.5], ["O", "4i", 0.2516, 0, 0.705], ["O", "8j", 0.2271, 0.3411, 0.7071]], "relaxed_in": "r²SCAN", "starting_structure": "a guess, made by putting other elements into another crystal's structure, and relaxing or resizing it with learned potentials"}, "ground_state": {"method": "r²SCAN", "program": "our DFT code", "energy_above_hull_meV_per_atom": 0, "magnetic_order": "none"}, "run_times": {"this_property": ["Our DFT code, r²SCAN single point with Bader charges (12 atoms, 288 k-points): 35 s on 4 vCPUs (Intel Xeon)."]}}